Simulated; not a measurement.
{"reaction": "AlH(CH3)2 + SiCl2 → AlH(SiCl2CH3)(CH3)", "what": "Insertion in the gas: SiCl2 inserts into the Al–CH3 bond.", "about": "One reaction of two uncharged molecules in the gas. The first is a precursor for atomic layer or chemical vapour deposition, a fragment of one or the product of its earlier exchanges, and the other a co-reactant, etchant, by-product or radical that it may meet. Such reactions run where doses overlap, and are only analogues of those on a surface. The reaction was listed by rule, so the same pair may react faster in another way, and its molecules may never have been made. Each is taken as a monomer, though some, such as BH3 and many of Al's, dimerise. Formulas show which atoms are joined, and no multiple bonds.", "method": {"program": "PySCF 2.15.1, in Gaussian basis sets with density fitting. Elements beyond Kr have scalar-relativistic core potentials, and lighter ones no relativity.", "search": "The learned potential OrbMol-v2 searched each molecule's shapes, conformers and spins. It sought the path from random guesses with the bonds half made, and by drawing the free molecules together, and followed each saddle down on both sides. Isomers of one complex are taken to interconvert freely.", "structures": "The lowest few forms of each molecule and the lowest path's saddles were relaxed in ωB97X-D3(BJ), in def2-TZVP with def2-SVP on C and H. So were that path's intermediates, and the reactants' complex and the deepest one where the potential binds them by over 34 kJ/mol, in one whole spin. That functional also gave the harmonic vibrations (by finite differences), the dipoles, the Mayer bond orders and the Hirshfeld charges, whose free atoms are spherical, spin-restricted Hartree–Fock ones.", "energies": "Single points on those structures in def2-TZVPD, with no counterpoise correction. ωB97M-V is the main method, and each molecule has the spin that is lowest in it. Open shells are unrestricted, and so is a singlet saddle, pair's complex or molecule with a partly filled d shell, where ωB97X-D3(BJ) finds that lower. Those states were tested for stability only in that functional, from which the others start. The d⁰ molecules of Cr, Ru and Os were tested too, unless a doubt says otherwise, but are taken as open shells only where all four functionals prefer that by 8 kJ/mol or more, since exact exchange favours it. Other singlet molecules are restricted and untested. r²SCAN has no exact exchange, and usually puts barriers too low. Spin–orbit coupling is left out, but for the levels of free O, OH and halogen atoms, which are from separate first-order PBE0 runs in our DFT code.", "CCSD(T)": "On restricted Hartree–Fock orbitals with a frozen core, in def2-TZVPP, plus MP2's change on going to def2-QZVPP. It isn't extrapolated to a complete basis. Transition metals' outer s and p shells, and the d shells of Ga to Br and In to I, are correlated in these valence bases with no counterpoise correction, which overbinds their saddles and complexes (by up to 26 kJ/mol, or 39%, in a few tests in MP2).", "thermal_terms": "Ideal gases at 1 bar, of rigid rotors with unscaled harmonic vibrations, each in one conformer. The entropy of modes under about 100 cm⁻¹ is damped by Grimme's formula. All the methods share these terms.", "rates": "Transition-state theory from the free reactants over each saddle, with Eckart's tunnelling. That is in series with their meeting, as hard spheres 5 Å across, and with the products' parting, by detailed balance with such a meeting (or for a single product, with its falling apart at kT/h). They're forward rates, in the limit of high pressure, with any complex in a steady state. An error of 10 kJ/mol changes one eightfold at 300 °C. The shared entropies' error can be tenfold too, and isn't in the spread."}, "known_errors": ["Against measurements on small molecules, ωB97M-V missed three of our five marks. Its reaction enthalpies are off by 7 kJ/mol on average (8%) in 27 cases with no transition metal, which passed, and by 20 (24%) in 14 with one, which missed. Its 16 rates of abstraction are off threefold on average, which passed. Its 12 other rates are off twentyfold, and their changes between like cases by 106%, which missed. The worst are its only two of transition metals: Ti(NMe2)4 with NH3 is ten million times too slow, for no known reason, and Fe(CO)4 with H2, which changes spin, 20,000 times too fast. Its 20 activation energies are off by 7 kJ/mol (42%), which missed. In that order CCSD(T), which lacks that Ti case, is off by 6%, 16%, elevenfold, eightfold and 21%. Four more cases have no calculated rate. Nearly all the rates are of silanes and germanes, and none is of Mo, W, Ru, Rh or Ir, nor of an exchange between centres, a silylation, an addition to an oxo or a transfer of O.", "In 47 random cases with a rate, most of them small, a separate search from other random starts gave one over ten times higher in 1 (2%), by 300,000 times, and over ten times lower in 2.", "DFT refines only the potential's lowest saddle for a stage, unless that fails. "], "molecules": {"AlH(CH3)2": {"spin": "singlet", "reacting_bonds": ["Al–C 1.95 Å, order 1.06"], "charges_e": ["Al +0.55"], "dipole_D": 0.75, "symmetry_number": 2}, "SiCl2": {"spin": "singlet", "dipole_D": 0.89, "symmetry_number": 2}, "AlH(SiCl2CH3)(CH3)": {"spin": "singlet", "reacting_bonds": ["Al–Si 2.44 Å, order 0.84", "Si–C 1.86 Å, order 1.16"], "charges_e": ["Al +0.46", "Si +0.21"], "dipole_D": 2.05, "symmetry_number": 1}}, "the_parted_bond_in_the_product": "Al–C 3.78 Å, order 0.00", "reaction_enthalpy_at_298_K_kJ_mol": {"ωB97M-V": -139.3, "PW6B95-D3(BJ)": -150.4, "PBE0-D3(BJ)": -168.9, "r²SCAN-D4": -165.1, "CCSD(T)": -152.1, "range": "29.6 kJ/mol, 19% of their mean size", "signs": "agree"}, "of_which_zero_point_kJ_mol": 9.6, "reaction_entropy_at_298_K_J_mol_K": -157.4, "ωB97M-V_reaction_free_energy_at_1_bar_kJ_mol": {"100 °C": -80.0, "200 °C": -63.5, "300 °C": -47.1, "400 °C": -30.7}, "paths": [{"whole_spin": "singlet", "tries": 64, "path": "The lowest found. A lower one may exist.", "stages": [{"no_barrier": "On the potential the free reactants can fall together into the product with no barrier. ωB97X-D3(BJ) single points at 24 places on that approach, from +1 to -185 kJ/mol over those molecules in their lowest spins, show none over 4 kJ/mol, though one between two of them wouldn't show, and that functional and basis tend to bind more than ωB97M-V does."}], "lowest_complexes_found": [{"what": "the reactants' complex", "enthalpy_over_the_free_reactants_at_298_K_kJ_mol": {"ωB97M-V": -123.1, "PW6B95-D3(BJ)": -133.6, "PBE0-D3(BJ)": -138.6, "r²SCAN-D4": -137.7, "range": "15.5 kJ/mol, 12% of their mean size", "signs": "agree"}, "entropy_at_298_K_J_mol_K": -168.7, "parting": ["Al–C 1.94 Å, order 1.12"], "forming": ["Al–Si 2.90 Å, order 0.19", "Si–C 4.08 Å, order 0.00"], "other_bonds_between_the_two": ["Al–Cl 2.27 Å, order 0.65", "H–Si 1.65 Å, order 0.58"], "charge_on_the_first_reactants_atoms_e": 0.04}]}], "rates": {"no_saddle": "The methods enter only by the reaction's free energy, so their agreement says nothing of the rate's error.", "°C": [100, 200, 300, 400], "log10_rate_constant_cm3_per_molecule_and_s": {"hard spheres": [-9.4, -9.4, -9.3, -9.3]}, "ωB97M-V_log10_chance_per_collision": [0.0, 0.0, 0.0, 0.0], "ωB97M-V_limited_at_300_°C_by": "the reactants' meeting, so this is only a ceiling, and the need to line up can make the real rate far lower"}, "doubts": ["A single product has to lose its energy in collisions, so at a reactor's low pressure the rate can be far lower, or the product may fall apart in another way."], "run_times": ["search over shapes, conformers and spins, with the learned potential OrbMol-v2, 3 runs (3 to 13 atoms): 10 to 26 s each on 4 vCPUs (AMD EPYC, Intel Xeon).", "ωB97X-D3(BJ) relaxations and vibrations, and single points in four functionals, in PySCF, 2 runs (3 to 10 atoms): 74 to 106 s each on 4 vCPUs (AMD EPYC).", "ωB97X-D3(BJ) relaxations and vibrations, and single points in four functionals, in PySCF (13 atoms): 305 s on 8 vCPUs (AMD EPYC).", "search for a reaction's path, with the learned potential OrbMol-v2 (13 atoms): 258 s on 16 vCPUs (Intel Xeon).", "ωB97X-D3(BJ) single points along a path, in PySCF (13 atoms): 192 s on 8 vCPUs (Intel Xeon).", "ωB97X-D3(BJ) relaxation of a complex, its vibrations, and single points in four functionals, in PySCF (13 atoms): 481 s on 8 vCPUs (Intel Xeon).", "CCSD(T) in a triple-zeta basis, and MP2 in that and a quadruple-zeta one, in PySCF, 2 runs (3 to 10 atoms): 32 to 158 s each on 4 vCPUs (AMD EPYC).", "CCSD(T) in a triple-zeta basis, and MP2 in that and a quadruple-zeta one, in PySCF (13 atoms): 839 s on 16 vCPUs (AMD EPYC)."]}